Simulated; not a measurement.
{"series": "Adsorption of the hydrides of Ge, As, Se and Br on Si(111), with one CH₃ on each top Si atom", "what_changes": "the element", "about": "These values are gathered from the members' own records, and the series may have further members that aren't given here. A pair of members is compared in the methods that have both. The methods disagree on it if two put it in opposite orders, each by more than any stated margin, and it's otherwise too close to tell if one is within that margin. Signs are counted likewise. A percentage is null where the mean size is within the margin. Agreement between methods doesn't show that they're right.", "quantities": [{"quantity": "adsorption energy, in eV", "methods_and_checks": ["Plane-wave PAW DFT, with one adsorbate in a periodic slab's cell. A learned potential proposed the poses, r²SCAN+rVV10 relaxed the best, and the other functionals took its lowest structure, which they relaxed again on metals and left as it was elsewhere, so another form may be lower in them. Each value is for the lowest structure found in which the adsorbate stays whole, counted from the clean slab and the free adsorbate, and is negative for binding. A member that reacted in every start, or in effect in its lowest structure, is missing. Reactions weren't searched for and no barrier was calculated, so a member with no remark on a lower product may be only metastable too. Members can also differ in their cell, as each one's coverage shows, and unlike surfaces in their slab's thickness and in how fully they're ended."], "members": [{"member": "GeH4", "note": "0.9 per nm²; no bond to the surface; its class is unchecked against measurements", "r²SCAN+rVV10": -0.15, "rev-vdW-DF2": -0.14, "RPBE-D3": -0.15, "HSE06-D3": -0.19, "ωB97M-V": -0.18}, {"member": "AsH3", "note": "0.9 per nm²; no bond to the surface; its class is unchecked against measurements", "r²SCAN+rVV10": -0.15, "rev-vdW-DF2": -0.14, "RPBE-D3": -0.16, "HSE06-D3": -0.19, "ωB97M-V": -0.17}, {"member": "HBr", "note": "0.9 per nm²; no bond to the surface; its class is unchecked against measurements", "r²SCAN+rVV10": -0.15, "rev-vdW-DF2": -0.13, "RPBE-D3": -0.15, "HSE06-D3": -0.17, "ωB97M-V": -0.14}], "agreement": {"margin": 0.05, "all methods": {"on_each_member's_sign": {"agree": 3, "disagree": 0}, "on_each_pair's_order": {"agree": 0, "disagree": 0, "too_close_to_tell": 3}}, "rev-vdW-DF2 against r²SCAN+rVV10": {"on_each_member's_sign": {"agree": 3, "disagree": 0}, "on_each_pair's_order": {"agree": 0, "disagree": 0, "too_close_to_tell": 3}, "mean_difference": 0.0133, "mean_absolute_difference_as_percent_of_the_mean_size": 8.9, "mean_absolute_difference_in_changes_between_members_as_percent_of_their_mean_size": null}, "RPBE-D3 against r²SCAN+rVV10": {"on_each_member's_sign": {"agree": 3, "disagree": 0}, "on_each_pair's_order": {"agree": 0, "disagree": 0, "too_close_to_tell": 3}, "mean_difference": -0.00333, "mean_absolute_difference_as_percent_of_the_mean_size": 2.2, "mean_absolute_difference_in_changes_between_members_as_percent_of_their_mean_size": null}, "HSE06-D3 against r²SCAN+rVV10": {"on_each_member's_sign": {"agree": 3, "disagree": 0}, "on_each_pair's_order": {"agree": 0, "disagree": 0, "too_close_to_tell": 3}, "mean_difference": -0.0333, "mean_absolute_difference_as_percent_of_the_mean_size": 22.2, "mean_absolute_difference_in_changes_between_members_as_percent_of_their_mean_size": null}, "ωB97M-V against r²SCAN+rVV10": {"on_each_member's_sign": {"agree": 3, "disagree": 0}, "on_each_pair's_order": {"agree": 0, "disagree": 0, "too_close_to_tell": 3}, "mean_difference": -0.0133, "mean_absolute_difference_as_percent_of_the_mean_size": 13.3, "mean_absolute_difference_in_changes_between_members_as_percent_of_their_mean_size": null}}}]}